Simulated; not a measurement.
{"formula": "YPtGa2Al4", "space_group": "P4/mmm", "property": "orbital make-up of the electronic states", "method": {"name": "r²SCAN, with Löwdin's projections of the states", "program": "our DFT code", "known_error": "In our tests on 61 crystals, our DFT code and VASP agreed within 0.05 eV on a centre and 1 point on a share nine times in ten, but another choice of orbitals often changes a share by 10 to 60% of itself, and typically moves a centre by 0.1 eV, or by 0.3 for an early metal's d and 0.7 for a metal's p."}, "notes": ["Our DFT code projects the states on free atoms' orbitals, made orthogonal by Löwdin's method, and our own script averages over energy, so counts and shares are approximate.", "A shell's centre is the mean energy of the middle 80% of its filled states, over all its element's atoms, and its marks are the means around their 10% and 90% points. Its count includes its share of the bonds, so a formally empty shell has one too.", "Energies are from the Fermi level, and states are counted down to −12 eV, or −17 for Y 4d, Ga 4s, Ga 4p and Al 3p. A shell may have gaps between its marks, so its centre is a mean and needn't be a level. Weight in a distant band can pull a mark far out, and the centre too.", "Densities of states are of both spins, and are converged to about 5%, except beside narrow peaks and in dips. Those at the Fermi level are averaged over about 0.1 eV, so beside a steep edge they take in its tail.", "The rest of the states lies in shells that aren't named, such as most elements' outer s, or in no orbital, as between the atoms. Most metals' empty p shells aren't projected on, so their neighbours' counts and shares take in part of that weight.", "The d shell of Y is wide enough to take in part of the neighbours' states, so its weight in the filled states and at the Fermi level can be too high.", "These states are calculated without spin–orbit coupling, which would split Pt 5d."], "values": {"filled_shells": {"Y 4d": {"electrons_per_atom": 2.0, "centre_eV": -2.7, "lower_mark_eV": -7.3, "upper_mark_eV": -0.6}, "Pt 5d": {"electrons_per_atom": 9.0, "centre_eV": -4.96, "lower_mark_eV": -6.3, "upper_mark_eV": -3.0}, "Ga 4s": {"electrons_per_atom": 1.0, "centre_eV": -7.55, "lower_mark_eV": -10.0, "upper_mark_eV": -3.4}, "Ga 4p": {"electrons_per_atom": 2.5, "centre_eV": -3.47, "lower_mark_eV": -7.5, "upper_mark_eV": -1.1}, "Al 3p": {"electrons_per_atom": 2.1, "centre_eV": -4.21, "lower_mark_eV": -8.7, "upper_mark_eV": -0.9}}, "states_at_the_fermi_level_per_eV_per_atom": 0.18, "mean_states_per_eV_per_atom_in_ranges_from_the_fermi_level": {"−1.5 to 0 eV": 0.28, "−0.3 to 0 eV": 0.22, "0 to 0.3 eV": 0.15, "0 to 1.5 eV": 0.32}, "shares_at_the_fermi_level_percent": {"Al 3p": 41, "Ga 4p": 22, "Y 4d": 19, "Pt 5d": 3, "Ga 4s": 3, "the rest": 13}, "states_at_the_fermi_level_per_eV_per_atom_of_its_element": {"Y 4d": 0.27, "Pt 5d": 0.041, "Ga 4s": 0.018, "Ga 4p": 0.16, "Al 3p": 0.15}}, "structure": {"cell": {"a": 4.172, "c": 8.35}, "sites": [["Y", "1a", 0, 0, 0], ["Pt", "1b", 0, 0, 0.5], ["Ga", "2h", 0.5, 0.5, 0.1436], ["Al", "4i", 0, 0.5, 0.329]], "relaxed_in": "r²SCAN", "starting_structure": "a guess, made by putting other elements into another crystal's structure, and relaxing or resizing it with learned potentials"}, "ground_state": {"method": "r²SCAN", "program": "our DFT code", "energy_above_hull_meV_per_atom": 0, "magnetic_order": "none"}, "notes_on_the_results": {"notes": ["Within 1.5 eV of the Fermi level the density of states, per eV and atom and averaged over about 0.1 eV, is highest (0.55) at +1.15 eV. Within 1.5 eV of the Fermi level it is lowest (0.14) at +0.25 eV."]}, "run_times": {"this_property": ["Our DFT code, r²SCAN single point with density of states (8 atoms, 405 k-points, 2,048-point k-mesh for the density of states): 10 s on 16 vCPUs (AMD EPYC)."]}}